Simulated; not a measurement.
{"formula": "Sc5Mn2C7", "space_group": "Cmmm", "property": "plasma frequency and Fermi velocity", "method": {"name": "r²SCAN", "program": "The DFT code and BoltzTraP2 26.3.1", "known_error": "In our tests on 28 metals, its plasma frequencies missed the measured ones by 13% in the median and were mostly too high, most of all in the magnets Fe and FeSn, at 1.7 and 2.6 times the measured."}, "notes": ["BoltzTraP2 interpolated the bands from 561 irreducible k-points. The sums over the Fermi surface are at 300 K, without spin–orbit coupling. The plasma frequency is Drude's, unscreened. All electrons are taken to have one mean free path λ, which isn't calculated. Correlations that make electrons heavier are left out.", "These are the figures of the magnetic order that is given, and can change much with that order.", "The remaining notes are on the crystal's structure and ground state.", "r²SCAN can give a metal moments that are too large, or that the real one lacks, and can choose the wrong order."], "values": {"plasma_frequency_eV": 1.82, "rms_fermi_velocity_1e5_m_per_s": 2.7, "resistivity_times_mean_free_path_1e-16_ohm_m2": 42.7, "lowest_plasma_frequency_eV": 0.66, "highest_plasma_frequency_eV": 2.33, "resistivity_times_mean_free_path_along_best_axis_1e-16_ohm_m2": 25.4, "resistivity_times_mean_free_path_along_worst_axis_1e-16_ohm_m2": 276}, "structure": {"cell": {"a": 7.55, "b": 13.481, "c": 3.241}, "sites": [["Sc", "2a", 0, 0, 0], ["Sc", "8q", 0.213, 0.3688, 0.5], ["Mn", "4i", 0, 0.2116, 0], ["C", "2b", 0.5, 0, 0], ["C", "4e", 0.25, 0.25, 0], ["C", "4g", 0.3228, 0, 0], ["C", "4j", 0, 0.1225, 0.5]], "relaxed_in": "r²SCAN", "starting_structure": "a guess, made by putting other elements into another crystal's structure, and relaxing or resizing it with learned potentials"}, "ground_state": {"method": "r²SCAN", "program": "dft", "energy_above_hull_meV_per_atom": 19, "magnetic_order": "antiferromagnetic"}, "notes_on_the_results": {"notes": ["The plasma frequency is 2.33 eV along c, 2.01 along a and 0.66 along b, with a root mean square of 1.82. On their own k-mesh, these sums have 0.20 states per eV and atom at the Fermi level.", "The resistivity times λ is 25.4 × 10⁻¹⁶ Ω m² along c, 36.7 along a and 276 along b, with a harmonic mean of 42.7."]}, "run_times": {"this_property": ["r²SCAN single point with band energies, 5 runs (14 atoms, 512 k-points, spin-polarised): from 30 s (bands at 86 k-points) to 75 s (bands at 561 k-points) on 16 vCPUs (AMD EPYC), summing to 4.3 min.", "BoltzTraP2, band interpolation and Boltzmann transport, 3 runs (14 atoms, 10 bands): from 4 s (86 irreducible k-points) to 6 s (561 irreducible k-points) on 4 vCPUs (AMD EPYC), summing to 15 s.", "Together these used 70 vCPU-minutes."]}}